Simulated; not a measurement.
{"formula": "HfNi6Ga", "space_group": "P4/mmm", "property": "magnetic ground state among collinear orders", "method": {"name": "r²SCAN", "program": "dft", "known_error": "On metals of V to Ni other than oxides and halides in our tests, it told rightly whether a magnet has a net moment or is an antiferromagnet in 82 of 96, made strong magnets' net moments 14% too large on average, and gave moments to 13 of 22 that have no magnetic order. Its competing phases and elements may have used any of our builds. Put on one zero, their energies agreed within 0.13 meV per atom in nine of ten, but about one magnetic run in fifty ended in another state."}, "notes": ["The moments are spins alone, and a site's is that within a sphere whose radius is about 0.4 of its atom's shortest bond.", "A label such as Ni1 counts that element's sites, in the structure's order.", "The values with spin–orbit coupling rest on a further run, with no atom moved and the spins started along c. All the others leave it out.", "Moments that are too large can reverse the polarisation's sign, as they do in iron.", "In our tests r²SCAN made most magnetic metals' net moments too large, a few by over half. A weak moment can be several times too large, and even a large one may not be real."], "caution": "Some of these results are doubtful; see the notes after them.", "values": {"magnetic_order": "ferromagnetic", "kind_of_order_is_decided_in_this_method": true, "net_moment_μB_per_formula_unit": 0.55, "magnetisation_T": 0.067, "site_moments_μB": {"Ni1": 0.03, "Ni2": 0.25, "Ni3": 0.11}, "spin_polarisation_at_fermi_level_percent": -74, "with_spin_orbit": {"sizes_of_spin_moments_μB": {"Ni": {"from": 0.03, "to": 0.27}}, "net_spin_moment_μB_per_formula_unit": 0.57}, "without_it_on_the_same_k_points": {"sizes_of_spin_moments_μB": {"Ni": {"from": 0.03, "to": 0.27}}, "net_spin_moment_μB_per_formula_unit": 0.57}, "list_of_orders": [{"order": "parallel spins", "energy_meV_per_magnetic_atom": 0}, {"order": "spins opposed in all of the Ni2–Ni2 pairs at 7.08 Å", "energy_meV_per_magnetic_atom": 4.5}, {"order": "no moments", "energy_meV_per_magnetic_atom": 9.1}]}, "structure": {"cell": {"a": 3.653, "c": 7.083}, "sites": [["Hf", "1a", 0, 0, 0], ["Ni", "1c", 0.5, 0.5, 0], ["Ni", "1d", 0.5, 0.5, 0.5], ["Ni", "4i", 0, 0.5, 0.2634], ["Ga", "1b", 0, 0, 0.5]], "relaxed_in": "r²SCAN", "starting_structure": "a guess, made by putting other elements into another crystal's structure, and relaxing or resizing it with learned potentials"}, "ground_state": {"method": "r²SCAN", "program": "dft", "energy_above_hull_meV_per_atom": 5}, "notes_on_the_results": {"notes": ["By their coarse meshes of k-points, the list's energies can be several meV off.", "The polarisation is averaged over about 0.1 eV, and is negative since it favours the minority spin.", "DFT often gives a metal weak moments that the real one lacks, so this one's may not be real.", "This is the lowest state found from eight collinear starts. The list's distances and energies, per magnetic atom, are from rougher runs with fewer k-points, on the structure relaxed from parallel spins. With the full k-points, and relaxed only where that promised a gain, the best other state lies 4.9 meV per magnetic atom higher. The atoms that count as magnetic here are 1/6 of the Ni."]}}